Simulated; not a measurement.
{"series": "Thermal ALD on Ti₅Si₃(0001) with SiHCl3 and then H2", "what_changes": "the metal's precursor", "about": "These values are gathered from the members' own records, and the series may have further members that aren't given here. A pair of members is compared in the methods that have both. The methods disagree on it if two put it in opposite orders, each by more than any stated margin, and it's otherwise too close to tell if one is within that margin. Signs are counted likewise. A percentage is null where the mean size is within the margin. Agreement between methods doesn't show that they're right.", "quantities": [{"quantity": "the lowest temperature at which the precursor by itself goes on depositing its metal, or a carbide, nitride, oxide or phosphide of it, in K", "methods_and_checks": ["Our own mean-field simulations of thermal ALD on one face of the film, every 25 °C from 50 to 650 °C, with rate constants from plane-wave DFT: rev-vdW-DF2's structures and vibrations, and each functional's single points. Doses are 10 Pa of the precursor for 2 s and 100 Pa of each co-reactant for 10 s. optB88-vdW is close kin to rev-vdW-DF2, and RPBE has no dispersion, which can give a molecule a false barrier to landing. The model has only the film's own surface and buries free carbon only where a quantity says so, so it can miss the decomposition that ends a real window. It assumes that by-products never return, so that an uphill cycle can run, that a dose of Si or B limits itself, and that just one layer of a compound film can react in a cycle, and mixes freely. It also assumes that H and a co-reactant's own species don't crowd the precursor's, though in DFT's layers they do. Many windows rest on that, so a note gives rev-vdW-DF2's value with shared crowding where it differs. Each cycle has its own list of steps, whose choice can change a carbon-bearing precursor's growth hundreds of times, and decide whether there is any. A full layer can jam, since a step's products need their whole size in it, which can give a false lack of growth. Growth can be very sensitive to those sizes: making one residue 7% smaller cut one cycle's a hundredfold, and giving fragments that differ only in H their own sizes, in place of one, moved some onsets by over 200 K, in several functionals alike. Growth counts as the film's where it's near its composition, the precursor doesn't go on depositing with its residues, and no one foreign solid stays favoured, with over one atom a nm² of its foreign elements on the face, through all the doses (in unlimited growth, the precursor's) of the last cycle, or of most of the last ones where they swing. One usually is after some dose, so a real film may be impure. Growth doesn't count as self-limited where a longer dose of the precursor, or of a co-reactant with Al or Zn, was found to raise the deposit steeply, to several layers. All four functionals put every checked deposition from a halide, a carbonyl or RuO4 too far uphill, by about half of its enthalpy's mean size, so a lack of growth, or etching, may be false even where they agree. This model missed our pass mark against published processes (70% of each outcome right, and temperatures within 50 K, better than guessing their median and 75% in order). So did an earlier version, whose cases guided its changes. It ran at its own doses, on flat faces, and is fitted to no case, but wasn't built blind to any. Growth counted, self-limited or not, at any temperature that the paper tried, unless one foreign solid stayed favoured. The figures are rev-vdW-DF2's. Its new cases are too few for a pass. Of 6 processes that grew the metal, it grew it in 3, but all of those are just old cases with one more dose. In 6 that grew an oxide or a nitride, it grew no metal, but nothing else either. For 7 precursors, its temperatures of decomposition were a mean 219 K from the published ones (42% of the absolute temperature; +162 K with its sign), or 120 K (23%; +40 K) if their carbon can become graphite, against 85 K for guessing their median. Many of the published ones are only upper bounds, and one is disputed. On the old cases, which are no test of the changes, it grew the metal in 19 of the 24 that did (RPBE in 4, and rev-vdW-DF2 in 2 if every adsorbate crowds every other), and wrongly in 3 of the 11 that didn't. It was off by 78 K (16%; +58 K) in 18 lowest reported temperatures of growth, against 47 K for guessing, and by 267 K (50%; +255 K) in 8 of decomposition, or 126 K (24%; +37 K) with graphite, against 86 K. Temperatures outside 50 to 650 °C count as those ends, and without graphite 9 of the 15 precursors didn't decompose below 650 °C. Most of the processes that grew the metal burn the ligands of Ru, Rh or Ir, and none confirms the model's growth from a chloride, or of a silicide or an aluminide. The model also missed our pass mark on published processes for Co, Cu, Ni, Pt, W and four nitrides, with no silicide or aluminide among them. They were listed beforehand, but the model was then changed after runs on closely related cycles, and a few weren't calculated. In rev-vdW-DF2 it grew the metal in 13 of 15 that did (7 if every adsorbate crowds every other, and 4 in RPBE), though two of those were only a Cu precursor's own decomposition. The count stayed at 13 until more of nitrogen's steps were added, which made it 14, but that came after these results had been seen, so the gain is no test. It grew the metal in just 2 of 12 more that had been set aside as poorer tests. It grew a conducting nitride in 2 of 10 that did, and only from 450 °C. Of 28 that gave an oxide, another nitride or nothing, it wrongly grew the conductor in 11 (4 with that crowding), and nothing in 14. With O₂ or O₃ as the only co-reactant, all 12 processes of Co, Cu, Ni and W really gave oxides, but it gave the metal in 7. It was off by a mean 122 K (23% of the absolute temperature; +89 K with its sign) in 11 lowest reported temperatures of growth, most of all on the nitrides, against 79 K for guessing their median. In 11 temperatures of decomposition, many only bounds and none on Cu or Ni, it was off by 264 K (51%; +264 K), or 135 K (26%; +84 K) with graphite, against 66 K. Those figures count as 650 °C the 2 that didn't grow below that, and the 7 that didn't decompose (1 with graphite)."], "members": [{"member": "Ti(C6H6)2", "note": "No temperature can be given in rev-vdW-DF2, r²SCAN+rVV10 and optB88-vdW. With shared crowding, 523 K. Any metal from the precursor by itself grows at this compound face's rates, though it would soon cover the face, so such growth may be false. The precursor's carbon has no sink in the model's main runs, so any that stays shuts the face, and limits the growth by assumption. A lack of deposition by the precursor alone, or a window's upper end, is therefore no sign that it's stable. In the other limit, if its carbon can also become graphite with no barrier, which may be too easy, the precursor alone still stops up to 650 °C in rev-vdW-DF2. Other residues, or fragments that don't reach bare C, can still shut the face, so that is no sign of stability either. In rev-vdW-DF2, optB88-vdW and RPBE the equations couldn't be integrated at some temperatures up to 400 °C, which count as giving no growth.", "RPBE": 398.0}, {"member": "Ti(CH3)2Cp2", "note": "No temperature can be given in rev-vdW-DF2, r²SCAN+rVV10, optB88-vdW and RPBE. The precursor's carbon has no sink in the model's main runs, so any that stays shuts the face, and limits the growth by assumption. A lack of deposition by the precursor alone, or a window's upper end, is therefore no sign that it's stable. In the other limit, if its carbon can also become graphite with no barrier, which may be too easy, the precursor alone still stops up to 650 °C in rev-vdW-DF2. Other residues, or fragments that don't reach bare C, can still shut the face, so that is no sign of stability either. In rev-vdW-DF2, optB88-vdW and RPBE the equations couldn't be integrated at some temperatures up to 400 °C, which count as giving no growth."}, {"member": "Ti(CH3)Cl3", "note": "With shared crowding, 548 K. Any metal from the precursor by itself grows at this compound face's rates, though it would soon cover the face, so such growth may be false. The precursor's carbon has no sink in the model's main runs, so any that stays shuts the face, and limits the growth by assumption. A lack of deposition by the precursor alone, or a window's upper end, is therefore no sign that it's stable. In the other limit, if its carbon can also become graphite with no barrier, which may be too easy, the precursor alone first goes on depositing at 425 °C in rev-vdW-DF2. Only bare C atoms and chains become graphite, so any other fragments can jam the face, and delay that by over 100 K. TiCl3 leaves as fast as its vapour pressure in the model allows at 200 °C in r²SCAN+rVV10. That rate is an upper bound, and the pressure can be several powers of ten off, so any etching, onset or end of growth there is unsure. Near or below the simulated amounts of C*, DFT's layers rebuild the face or react, so their saturation is unsure, and a real face may go on reacting.", "rev-vdW-DF2": 798.0, "r²SCAN+rVV10": 773.0, "optB88-vdW": 648.0, "RPBE": 598.0}, {"member": "Ti(CH3CH(CH3)O)4", "note": "No temperature can be given in rev-vdW-DF2, r²SCAN+rVV10, optB88-vdW and RPBE. The precursor's carbon has no sink in the model's main runs, so any that stays shuts the face, and limits the growth by assumption. A lack of deposition by the precursor alone, or a window's upper end, is therefore no sign that it's stable. In the other limit, if its carbon can also become graphite with no barrier, which may be too easy, the precursor alone still stops up to 650 °C in rev-vdW-DF2. Other residues, or fragments that don't reach bare C, can still shut the face, so that is no sign of stability either. In rev-vdW-DF2 the equations couldn't be integrated at some temperatures up to 400 °C, which count as giving no growth."}, {"member": "Ti(N(CH3)2)2Cl2", "note": "With shared crowding, 598 K. Any metal from the precursor by itself grows at this compound face's rates, though it would soon cover the face, so such growth may be false. The precursor's carbon has no sink in the model's main runs, so any that stays shuts the face, and limits the growth by assumption. A lack of deposition by the precursor alone, or a window's upper end, is therefore no sign that it's stable. In the other limit, if its carbon can also become graphite with no barrier, which may be too easy, the precursor alone first goes on depositing at 300 °C in rev-vdW-DF2. Only bare C atoms and chains become graphite, so any other fragments can jam the face, and delay that by over 100 K.", "rev-vdW-DF2": 573.0, "r²SCAN+rVV10": 623.0, "optB88-vdW": 598.0, "RPBE": 673.0}, {"member": "Ti(N(CH3)2)4", "note": "No temperature can be given in rev-vdW-DF2, r²SCAN+rVV10, optB88-vdW and RPBE. The precursor's carbon has no sink in the model's main runs, so any that stays shuts the face, and limits the growth by assumption. A lack of deposition by the precursor alone, or a window's upper end, is therefore no sign that it's stable. In the other limit, if its carbon can also become graphite with no barrier, which may be too easy, the precursor alone still stops up to 650 °C in rev-vdW-DF2. Other residues, or fragments that don't reach bare C, can still shut the face, so that is no sign of stability either. In rev-vdW-DF2 and optB88-vdW the equations couldn't be integrated at some temperatures up to 400 °C, which count as giving no growth."}, {"member": "TiCl4", "note": "None up to 923 K in rev-vdW-DF2, r²SCAN+rVV10, optB88-vdW and RPBE. In r²SCAN+rVV10 it may lie at a temperature above 673 K whose equations couldn't be integrated."}, {"member": "TiCpCl3", "note": "No temperature can be given in rev-vdW-DF2, r²SCAN+rVV10, optB88-vdW and RPBE. The precursor's carbon has no sink in the model's main runs, so any that stays shuts the face, and limits the growth by assumption. A lack of deposition by the precursor alone, or a window's upper end, is therefore no sign that it's stable. In the other limit, if its carbon can also become graphite with no barrier, which may be too easy, the precursor alone still stops up to 650 °C in rev-vdW-DF2. Other residues, or fragments that don't reach bare C, can still shut the face, so that is no sign of stability either."}, {"member": "TiF4", "note": "None up to 923 K in rev-vdW-DF2, r²SCAN+rVV10, optB88-vdW and RPBE. TiF3 leaves as fast as its vapour pressure in the model allows at 375 to 400 °C in r²SCAN+rVV10; 325 to 350 °C in optB88-vdW. That rate is an upper bound, and the pressure can be several powers of ten off, so any etching, onset or end of growth there is unsure."}, {"member": "TiI4", "note": "None up to 923 K in rev-vdW-DF2, r²SCAN+rVV10, optB88-vdW and RPBE. In RPBE the equations couldn't be integrated at some temperatures up to 400 °C, which count as giving no growth."}], "agreement": {"margin": 25.0, "all methods but RPBE": {"on_each_member's_sign": {"agree": 2, "disagree": 0}, "on_each_pair's_order": {"agree": 1, "disagree": 0}}, "all methods": {"on_each_member's_sign": {"agree": 2, "disagree": 0}, "on_each_pair's_order": {"agree": 0, "disagree": 1}}, "r²SCAN+rVV10 against rev-vdW-DF2": {"on_each_member's_sign": {"agree": 2, "disagree": 0}, "on_each_pair's_order": {"agree": 1, "disagree": 0}, "mean_difference": 12.5, "mean_absolute_difference_as_percent_of_the_mean_size": 5.5, "mean_absolute_difference_in_changes_between_members_as_percent_of_their_mean_size": 33.3}, "optB88-vdW against rev-vdW-DF2": {"on_each_member's_sign": {"agree": 2, "disagree": 0}, "on_each_pair's_order": {"agree": 1, "disagree": 0}, "mean_difference": -62.5, "mean_absolute_difference_as_percent_of_the_mean_size": 12.8, "mean_absolute_difference_in_changes_between_members_as_percent_of_their_mean_size": 77.8}, "RPBE against rev-vdW-DF2": {"on_each_member's_sign": {"agree": 2, "disagree": 0}, "on_each_pair's_order": {"agree": 0, "disagree": 1}, "mean_difference": -50.0, "mean_absolute_difference_as_percent_of_the_mean_size": 21.9, "mean_absolute_difference_in_changes_between_members_as_percent_of_their_mean_size": 133.3}}}, {"quantity": "the lowest temperature at which one dose of the precursor by itself leaves a C atom a nm² in broken ligands, in K", "methods_and_checks": ["Our own mean-field simulations of thermal ALD on one face of the film, every 25 °C from 50 to 650 °C, with rate constants from plane-wave DFT: rev-vdW-DF2's structures and vibrations, and each functional's single points. Doses are 10 Pa of the precursor for 2 s and 100 Pa of each co-reactant for 10 s. optB88-vdW is close kin to rev-vdW-DF2, and RPBE has no dispersion, which can give a molecule a false barrier to landing. The model has only the film's own surface and buries free carbon only where a quantity says so, so it can miss the decomposition that ends a real window. It assumes that by-products never return, so that an uphill cycle can run, that a dose of Si or B limits itself, and that just one layer of a compound film can react in a cycle, and mixes freely. It also assumes that H and a co-reactant's own species don't crowd the precursor's, though in DFT's layers they do. Many windows rest on that, so a note gives rev-vdW-DF2's value with shared crowding where it differs. Each cycle has its own list of steps, whose choice can change a carbon-bearing precursor's growth hundreds of times, and decide whether there is any. A full layer can jam, since a step's products need their whole size in it, which can give a false lack of growth. Growth can be very sensitive to those sizes: making one residue 7% smaller cut one cycle's a hundredfold, and giving fragments that differ only in H their own sizes, in place of one, moved some onsets by over 200 K, in several functionals alike. Growth counts as the film's where it's near its composition, the precursor doesn't go on depositing with its residues, and no one foreign solid stays favoured, with over one atom a nm² of its foreign elements on the face, through all the doses (in unlimited growth, the precursor's) of the last cycle, or of most of the last ones where they swing. One usually is after some dose, so a real film may be impure. Growth doesn't count as self-limited where a longer dose of the precursor, or of a co-reactant with Al or Zn, was found to raise the deposit steeply, to several layers. All four functionals put every checked deposition from a halide, a carbonyl or RuO4 too far uphill, by about half of its enthalpy's mean size, so a lack of growth, or etching, may be false even where they agree. This model missed our pass mark against published processes (70% of each outcome right, and temperatures within 50 K, better than guessing their median and 75% in order). So did an earlier version, whose cases guided its changes. It ran at its own doses, on flat faces, and is fitted to no case, but wasn't built blind to any. Growth counted, self-limited or not, at any temperature that the paper tried, unless one foreign solid stayed favoured. The figures are rev-vdW-DF2's. Its new cases are too few for a pass. Of 6 processes that grew the metal, it grew it in 3, but all of those are just old cases with one more dose. In 6 that grew an oxide or a nitride, it grew no metal, but nothing else either. For 7 precursors, its temperatures of decomposition were a mean 219 K from the published ones (42% of the absolute temperature; +162 K with its sign), or 120 K (23%; +40 K) if their carbon can become graphite, against 85 K for guessing their median. Many of the published ones are only upper bounds, and one is disputed. On the old cases, which are no test of the changes, it grew the metal in 19 of the 24 that did (RPBE in 4, and rev-vdW-DF2 in 2 if every adsorbate crowds every other), and wrongly in 3 of the 11 that didn't. It was off by 78 K (16%; +58 K) in 18 lowest reported temperatures of growth, against 47 K for guessing, and by 267 K (50%; +255 K) in 8 of decomposition, or 126 K (24%; +37 K) with graphite, against 86 K. Temperatures outside 50 to 650 °C count as those ends, and without graphite 9 of the 15 precursors didn't decompose below 650 °C. Most of the processes that grew the metal burn the ligands of Ru, Rh or Ir, and none confirms the model's growth from a chloride, or of a silicide or an aluminide. The model also missed our pass mark on published processes for Co, Cu, Ni, Pt, W and four nitrides, with no silicide or aluminide among them. They were listed beforehand, but the model was then changed after runs on closely related cycles, and a few weren't calculated. In rev-vdW-DF2 it grew the metal in 13 of 15 that did (7 if every adsorbate crowds every other, and 4 in RPBE), though two of those were only a Cu precursor's own decomposition. The count stayed at 13 until more of nitrogen's steps were added, which made it 14, but that came after these results had been seen, so the gain is no test. It grew the metal in just 2 of 12 more that had been set aside as poorer tests. It grew a conducting nitride in 2 of 10 that did, and only from 450 °C. Of 28 that gave an oxide, another nitride or nothing, it wrongly grew the conductor in 11 (4 with that crowding), and nothing in 14. With O₂ or O₃ as the only co-reactant, all 12 processes of Co, Cu, Ni and W really gave oxides, but it gave the metal in 7. It was off by a mean 122 K (23% of the absolute temperature; +89 K with its sign) in 11 lowest reported temperatures of growth, most of all on the nitrides, against 79 K for guessing their median. In 11 temperatures of decomposition, many only bounds and none on Cu or Ni, it was off by 264 K (51%; +264 K), or 135 K (26%; +84 K) with graphite, against 66 K. Those figures count as 650 °C the 2 that didn't grow below that, and the 7 that didn't decompose (1 with graphite)."], "members": [{"member": "Ti(C6H6)2", "note": "Perhaps lower in rev-vdW-DF2, r²SCAN+rVV10, optB88-vdW and RPBE. Any metal from the precursor by itself grows at this compound face's rates, though it would soon cover the face, so such growth may be false. The precursor's carbon has no sink in the model's main runs, so any that stays shuts the face, and limits the growth by assumption. A lack of deposition by the precursor alone, or a window's upper end, is therefore no sign that it's stable. In the other limit, if its carbon can also become graphite with no barrier, which may be too easy, the precursor alone still stops up to 650 °C in rev-vdW-DF2. Other residues, or fragments that don't reach bare C, can still shut the face, so that is no sign of stability either. In rev-vdW-DF2, optB88-vdW and RPBE the equations couldn't be integrated at some temperatures up to 400 °C, which count as giving no growth.", "rev-vdW-DF2": 323.0, "r²SCAN+rVV10": 323.0, "optB88-vdW": 323.0, "RPBE": 323.0}, {"member": "Ti(CH3)2Cp2", "note": "None up to 923 K in RPBE. Perhaps lower in rev-vdW-DF2, r²SCAN+rVV10 and optB88-vdW. With shared crowding, 348 K. The precursor's carbon has no sink in the model's main runs, so any that stays shuts the face, and limits the growth by assumption. A lack of deposition by the precursor alone, or a window's upper end, is therefore no sign that it's stable. In the other limit, if its carbon can also become graphite with no barrier, which may be too easy, the precursor alone still stops up to 650 °C in rev-vdW-DF2. Other residues, or fragments that don't reach bare C, can still shut the face, so that is no sign of stability either. In rev-vdW-DF2, optB88-vdW and RPBE the equations couldn't be integrated at some temperatures up to 400 °C, which count as giving no growth.", "rev-vdW-DF2": 323.0, "r²SCAN+rVV10": 323.0, "optB88-vdW": 323.0}, {"member": "Ti(CH3)Cl3", "note": "Perhaps lower in rev-vdW-DF2, r²SCAN+rVV10, optB88-vdW and RPBE. Any metal from the precursor by itself grows at this compound face's rates, though it would soon cover the face, so such growth may be false. The precursor's carbon has no sink in the model's main runs, so any that stays shuts the face, and limits the growth by assumption. A lack of deposition by the precursor alone, or a window's upper end, is therefore no sign that it's stable. In the other limit, if its carbon can also become graphite with no barrier, which may be too easy, the precursor alone first goes on depositing at 425 °C in rev-vdW-DF2. Only bare C atoms and chains become graphite, so any other fragments can jam the face, and delay that by over 100 K. TiCl3 leaves as fast as its vapour pressure in the model allows at 200 °C in r²SCAN+rVV10. That rate is an upper bound, and the pressure can be several powers of ten off, so any etching, onset or end of growth there is unsure. Near or below the simulated amounts of C*, DFT's layers rebuild the face or react, so their saturation is unsure, and a real face may go on reacting.", "rev-vdW-DF2": 323.0, "r²SCAN+rVV10": 323.0, "optB88-vdW": 323.0, "RPBE": 323.0}, {"member": "Ti(CH3CH(CH3)O)4", "note": "None up to 923 K in RPBE. Perhaps lower in rev-vdW-DF2, r²SCAN+rVV10 and optB88-vdW. The precursor's carbon has no sink in the model's main runs, so any that stays shuts the face, and limits the growth by assumption. A lack of deposition by the precursor alone, or a window's upper end, is therefore no sign that it's stable. In the other limit, if its carbon can also become graphite with no barrier, which may be too easy, the precursor alone still stops up to 650 °C in rev-vdW-DF2. Other residues, or fragments that don't reach bare C, can still shut the face, so that is no sign of stability either. In rev-vdW-DF2 the equations couldn't be integrated at some temperatures up to 400 °C, which count as giving no growth.", "rev-vdW-DF2": 323.0, "r²SCAN+rVV10": 323.0, "optB88-vdW": 323.0}, {"member": "Ti(N(CH3)2)2Cl2", "note": "Perhaps lower in rev-vdW-DF2, r²SCAN+rVV10, optB88-vdW and RPBE. Any metal from the precursor by itself grows at this compound face's rates, though it would soon cover the face, so such growth may be false. The precursor's carbon has no sink in the model's main runs, so any that stays shuts the face, and limits the growth by assumption. A lack of deposition by the precursor alone, or a window's upper end, is therefore no sign that it's stable. In the other limit, if its carbon can also become graphite with no barrier, which may be too easy, the precursor alone first goes on depositing at 300 °C in rev-vdW-DF2. Only bare C atoms and chains become graphite, so any other fragments can jam the face, and delay that by over 100 K.", "rev-vdW-DF2": 323.0, "r²SCAN+rVV10": 323.0, "optB88-vdW": 323.0, "RPBE": 323.0}, {"member": "Ti(N(CH3)2)4", "note": "None up to 923 K in RPBE. Perhaps lower in rev-vdW-DF2, r²SCAN+rVV10 and optB88-vdW. The precursor's carbon has no sink in the model's main runs, so any that stays shuts the face, and limits the growth by assumption. A lack of deposition by the precursor alone, or a window's upper end, is therefore no sign that it's stable. In the other limit, if its carbon can also become graphite with no barrier, which may be too easy, the precursor alone still stops up to 650 °C in rev-vdW-DF2. Other residues, or fragments that don't reach bare C, can still shut the face, so that is no sign of stability either. In rev-vdW-DF2 and optB88-vdW the equations couldn't be integrated at some temperatures up to 400 °C, which count as giving no growth.", "rev-vdW-DF2": 323.0, "r²SCAN+rVV10": 323.0, "optB88-vdW": 323.0}, {"member": "TiCpCl3", "note": "Perhaps lower in rev-vdW-DF2, r²SCAN+rVV10, optB88-vdW and RPBE. The precursor's carbon has no sink in the model's main runs, so any that stays shuts the face, and limits the growth by assumption. A lack of deposition by the precursor alone, or a window's upper end, is therefore no sign that it's stable. In the other limit, if its carbon can also become graphite with no barrier, which may be too easy, the precursor alone still stops up to 650 °C in rev-vdW-DF2. Other residues, or fragments that don't reach bare C, can still shut the face, so that is no sign of stability either.", "rev-vdW-DF2": 323.0, "r²SCAN+rVV10": 323.0, "optB88-vdW": 323.0, "RPBE": 323.0}], "agreement": {"margin": 25.0, "all methods but RPBE": {"on_each_member's_sign": {"agree": 7, "disagree": 0}, "on_each_pair's_order": {"agree": 0, "disagree": 0, "too_close_to_tell": 21}}, "all methods": {"on_each_member's_sign": {"agree": 7, "disagree": 0}, "on_each_pair's_order": {"agree": 0, "disagree": 0, "too_close_to_tell": 21}}, "r²SCAN+rVV10 against rev-vdW-DF2": {"on_each_member's_sign": {"agree": 7, "disagree": 0}, "on_each_pair's_order": {"agree": 0, "disagree": 0, "too_close_to_tell": 21}, "mean_difference": 0.0, "mean_absolute_difference_as_percent_of_the_mean_size": 0.0, "mean_absolute_difference_in_changes_between_members_as_percent_of_their_mean_size": null}, "optB88-vdW against rev-vdW-DF2": {"on_each_member's_sign": {"agree": 7, "disagree": 0}, "on_each_pair's_order": {"agree": 0, "disagree": 0, "too_close_to_tell": 21}, "mean_difference": 0.0, "mean_absolute_difference_as_percent_of_the_mean_size": 0.0, "mean_absolute_difference_in_changes_between_members_as_percent_of_their_mean_size": null}, "RPBE against rev-vdW-DF2": {"on_each_member's_sign": {"agree": 4, "disagree": 0}, "on_each_pair's_order": {"agree": 0, "disagree": 0, "too_close_to_tell": 6}, "mean_difference": 0.0, "mean_absolute_difference_as_percent_of_the_mean_size": 0.0, "mean_absolute_difference_in_changes_between_members_as_percent_of_their_mean_size": null}}}, {"quantity": "the lowest temperature at which the precursor by itself goes on depositing if its carbon can also become graphite with no barrier, in K", "methods_and_checks": ["Our own mean-field simulations of thermal ALD on one face of the film, every 25 °C from 50 to 650 °C, with rate constants from plane-wave DFT: rev-vdW-DF2's structures and vibrations, and each functional's single points. Doses are 10 Pa of the precursor for 2 s and 100 Pa of each co-reactant for 10 s. optB88-vdW is close kin to rev-vdW-DF2, and RPBE has no dispersion, which can give a molecule a false barrier to landing. The model has only the film's own surface and buries free carbon only where a quantity says so, so it can miss the decomposition that ends a real window. It assumes that by-products never return, so that an uphill cycle can run, that a dose of Si or B limits itself, and that just one layer of a compound film can react in a cycle, and mixes freely. It also assumes that H and a co-reactant's own species don't crowd the precursor's, though in DFT's layers they do. Many windows rest on that, so a note gives rev-vdW-DF2's value with shared crowding where it differs. Each cycle has its own list of steps, whose choice can change a carbon-bearing precursor's growth hundreds of times, and decide whether there is any. A full layer can jam, since a step's products need their whole size in it, which can give a false lack of growth. Growth can be very sensitive to those sizes: making one residue 7% smaller cut one cycle's a hundredfold, and giving fragments that differ only in H their own sizes, in place of one, moved some onsets by over 200 K, in several functionals alike. Growth counts as the film's where it's near its composition, the precursor doesn't go on depositing with its residues, and no one foreign solid stays favoured, with over one atom a nm² of its foreign elements on the face, through all the doses (in unlimited growth, the precursor's) of the last cycle, or of most of the last ones where they swing. One usually is after some dose, so a real film may be impure. Growth doesn't count as self-limited where a longer dose of the precursor, or of a co-reactant with Al or Zn, was found to raise the deposit steeply, to several layers. All four functionals put every checked deposition from a halide, a carbonyl or RuO4 too far uphill, by about half of its enthalpy's mean size, so a lack of growth, or etching, may be false even where they agree. This model missed our pass mark against published processes (70% of each outcome right, and temperatures within 50 K, better than guessing their median and 75% in order). So did an earlier version, whose cases guided its changes. It ran at its own doses, on flat faces, and is fitted to no case, but wasn't built blind to any. Growth counted, self-limited or not, at any temperature that the paper tried, unless one foreign solid stayed favoured. The figures are rev-vdW-DF2's. Its new cases are too few for a pass. Of 6 processes that grew the metal, it grew it in 3, but all of those are just old cases with one more dose. In 6 that grew an oxide or a nitride, it grew no metal, but nothing else either. For 7 precursors, its temperatures of decomposition were a mean 219 K from the published ones (42% of the absolute temperature; +162 K with its sign), or 120 K (23%; +40 K) if their carbon can become graphite, against 85 K for guessing their median. Many of the published ones are only upper bounds, and one is disputed. On the old cases, which are no test of the changes, it grew the metal in 19 of the 24 that did (RPBE in 4, and rev-vdW-DF2 in 2 if every adsorbate crowds every other), and wrongly in 3 of the 11 that didn't. It was off by 78 K (16%; +58 K) in 18 lowest reported temperatures of growth, against 47 K for guessing, and by 267 K (50%; +255 K) in 8 of decomposition, or 126 K (24%; +37 K) with graphite, against 86 K. Temperatures outside 50 to 650 °C count as those ends, and without graphite 9 of the 15 precursors didn't decompose below 650 °C. Most of the processes that grew the metal burn the ligands of Ru, Rh or Ir, and none confirms the model's growth from a chloride, or of a silicide or an aluminide. The model also missed our pass mark on published processes for Co, Cu, Ni, Pt, W and four nitrides, with no silicide or aluminide among them. They were listed beforehand, but the model was then changed after runs on closely related cycles, and a few weren't calculated. In rev-vdW-DF2 it grew the metal in 13 of 15 that did (7 if every adsorbate crowds every other, and 4 in RPBE), though two of those were only a Cu precursor's own decomposition. The count stayed at 13 until more of nitrogen's steps were added, which made it 14, but that came after these results had been seen, so the gain is no test. It grew the metal in just 2 of 12 more that had been set aside as poorer tests. It grew a conducting nitride in 2 of 10 that did, and only from 450 °C. Of 28 that gave an oxide, another nitride or nothing, it wrongly grew the conductor in 11 (4 with that crowding), and nothing in 14. With O₂ or O₃ as the only co-reactant, all 12 processes of Co, Cu, Ni and W really gave oxides, but it gave the metal in 7. It was off by a mean 122 K (23% of the absolute temperature; +89 K with its sign) in 11 lowest reported temperatures of growth, most of all on the nitrides, against 79 K for guessing their median. In 11 temperatures of decomposition, many only bounds and none on Cu or Ni, it was off by 264 K (51%; +264 K), or 135 K (26%; +84 K) with graphite, against 66 K. Those figures count as 650 °C the 2 that didn't grow below that, and the 7 that didn't decompose (1 with graphite)."], "members": [{"member": "Ti(C6H6)2", "note": "No temperature can be given in rev-vdW-DF2, r²SCAN+rVV10 and optB88-vdW. With shared crowding, 523 K. Any metal from the precursor by itself grows at this compound face's rates, though it would soon cover the face, so such growth may be false. The precursor's carbon has no sink in the model's main runs, so any that stays shuts the face, and limits the growth by assumption. A lack of deposition by the precursor alone, or a window's upper end, is therefore no sign that it's stable. In the other limit, if its carbon can also become graphite with no barrier, which may be too easy, the precursor alone still stops up to 650 °C in rev-vdW-DF2. Other residues, or fragments that don't reach bare C, can still shut the face, so that is no sign of stability either. In rev-vdW-DF2, optB88-vdW and RPBE the equations couldn't be integrated at some temperatures up to 400 °C, which count as giving no growth.", "RPBE": 398.0}, {"member": "Ti(CH3)2Cp2", "note": "No temperature can be given in rev-vdW-DF2, r²SCAN+rVV10, optB88-vdW and RPBE. The precursor's carbon has no sink in the model's main runs, so any that stays shuts the face, and limits the growth by assumption. A lack of deposition by the precursor alone, or a window's upper end, is therefore no sign that it's stable. In the other limit, if its carbon can also become graphite with no barrier, which may be too easy, the precursor alone still stops up to 650 °C in rev-vdW-DF2. Other residues, or fragments that don't reach bare C, can still shut the face, so that is no sign of stability either. In rev-vdW-DF2, optB88-vdW and RPBE the equations couldn't be integrated at some temperatures up to 400 °C, which count as giving no growth."}, {"member": "Ti(CH3)Cl3", "note": "With shared crowding, 548 K. Any metal from the precursor by itself grows at this compound face's rates, though it would soon cover the face, so such growth may be false. The precursor's carbon has no sink in the model's main runs, so any that stays shuts the face, and limits the growth by assumption. A lack of deposition by the precursor alone, or a window's upper end, is therefore no sign that it's stable. In the other limit, if its carbon can also become graphite with no barrier, which may be too easy, the precursor alone first goes on depositing at 425 °C in rev-vdW-DF2. Only bare C atoms and chains become graphite, so any other fragments can jam the face, and delay that by over 100 K. TiCl3 leaves as fast as its vapour pressure in the model allows at 200 °C in r²SCAN+rVV10. That rate is an upper bound, and the pressure can be several powers of ten off, so any etching, onset or end of growth there is unsure. Near or below the simulated amounts of C*, DFT's layers rebuild the face or react, so their saturation is unsure, and a real face may go on reacting.", "rev-vdW-DF2": 698.0, "r²SCAN+rVV10": 723.0, "optB88-vdW": 648.0, "RPBE": 598.0}, {"member": "Ti(CH3CH(CH3)O)4", "note": "No temperature can be given in rev-vdW-DF2, r²SCAN+rVV10, optB88-vdW and RPBE. The precursor's carbon has no sink in the model's main runs, so any that stays shuts the face, and limits the growth by assumption. A lack of deposition by the precursor alone, or a window's upper end, is therefore no sign that it's stable. In the other limit, if its carbon can also become graphite with no barrier, which may be too easy, the precursor alone still stops up to 650 °C in rev-vdW-DF2. Other residues, or fragments that don't reach bare C, can still shut the face, so that is no sign of stability either. In rev-vdW-DF2 the equations couldn't be integrated at some temperatures up to 400 °C, which count as giving no growth."}, {"member": "Ti(N(CH3)2)2Cl2", "note": "With shared crowding, 598 K. Any metal from the precursor by itself grows at this compound face's rates, though it would soon cover the face, so such growth may be false. The precursor's carbon has no sink in the model's main runs, so any that stays shuts the face, and limits the growth by assumption. A lack of deposition by the precursor alone, or a window's upper end, is therefore no sign that it's stable. In the other limit, if its carbon can also become graphite with no barrier, which may be too easy, the precursor alone first goes on depositing at 300 °C in rev-vdW-DF2. Only bare C atoms and chains become graphite, so any other fragments can jam the face, and delay that by over 100 K.", "rev-vdW-DF2": 573.0, "r²SCAN+rVV10": 623.0, "optB88-vdW": 598.0, "RPBE": 673.0}, {"member": "Ti(N(CH3)2)4", "note": "No temperature can be given in rev-vdW-DF2, r²SCAN+rVV10, optB88-vdW and RPBE. The precursor's carbon has no sink in the model's main runs, so any that stays shuts the face, and limits the growth by assumption. A lack of deposition by the precursor alone, or a window's upper end, is therefore no sign that it's stable. In the other limit, if its carbon can also become graphite with no barrier, which may be too easy, the precursor alone still stops up to 650 °C in rev-vdW-DF2. Other residues, or fragments that don't reach bare C, can still shut the face, so that is no sign of stability either. In rev-vdW-DF2 and optB88-vdW the equations couldn't be integrated at some temperatures up to 400 °C, which count as giving no growth."}, {"member": "TiCpCl3", "note": "No temperature can be given in rev-vdW-DF2, r²SCAN+rVV10, optB88-vdW and RPBE. The precursor's carbon has no sink in the model's main runs, so any that stays shuts the face, and limits the growth by assumption. A lack of deposition by the precursor alone, or a window's upper end, is therefore no sign that it's stable. In the other limit, if its carbon can also become graphite with no barrier, which may be too easy, the precursor alone still stops up to 650 °C in rev-vdW-DF2. Other residues, or fragments that don't reach bare C, can still shut the face, so that is no sign of stability either."}], "agreement": {"margin": 25.0, "all methods but RPBE": {"on_each_member's_sign": {"agree": 2, "disagree": 0}, "on_each_pair's_order": {"agree": 1, "disagree": 0}}, "all methods": {"on_each_member's_sign": {"agree": 2, "disagree": 0}, "on_each_pair's_order": {"agree": 0, "disagree": 1}}, "r²SCAN+rVV10 against rev-vdW-DF2": {"on_each_member's_sign": {"agree": 2, "disagree": 0}, "on_each_pair's_order": {"agree": 1, "disagree": 0}, "mean_difference": 37.5, "mean_absolute_difference_as_percent_of_the_mean_size": 5.9, "mean_absolute_difference_in_changes_between_members_as_percent_of_their_mean_size": 20.0}, "optB88-vdW against rev-vdW-DF2": {"on_each_member's_sign": {"agree": 2, "disagree": 0}, "on_each_pair's_order": {"agree": 1, "disagree": 0}, "mean_difference": -12.5, "mean_absolute_difference_as_percent_of_the_mean_size": 5.9, "mean_absolute_difference_in_changes_between_members_as_percent_of_their_mean_size": 60.0}, "RPBE against rev-vdW-DF2": {"on_each_member's_sign": {"agree": 2, "disagree": 0}, "on_each_pair's_order": {"agree": 0, "disagree": 1}, "mean_difference": 0.0, "mean_absolute_difference_as_percent_of_the_mean_size": 15.7, "mean_absolute_difference_in_changes_between_members_as_percent_of_their_mean_size": 160.0}}}, {"quantity": "the width of the film's window of self-limited growth up to 400 °C, in K (25 for each temperature in it)", "methods_and_checks": ["Our own mean-field simulations of thermal ALD on one face of the film, every 25 °C from 50 to 650 °C, with rate constants from plane-wave DFT: rev-vdW-DF2's structures and vibrations, and each functional's single points. Doses are 10 Pa of the precursor for 2 s and 100 Pa of each co-reactant for 10 s. optB88-vdW is close kin to rev-vdW-DF2, and RPBE has no dispersion, which can give a molecule a false barrier to landing. The model has only the film's own surface and buries free carbon only where a quantity says so, so it can miss the decomposition that ends a real window. It assumes that by-products never return, so that an uphill cycle can run, that a dose of Si or B limits itself, and that just one layer of a compound film can react in a cycle, and mixes freely. It also assumes that H and a co-reactant's own species don't crowd the precursor's, though in DFT's layers they do. Many windows rest on that, so a note gives rev-vdW-DF2's value with shared crowding where it differs. Each cycle has its own list of steps, whose choice can change a carbon-bearing precursor's growth hundreds of times, and decide whether there is any. A full layer can jam, since a step's products need their whole size in it, which can give a false lack of growth. Growth can be very sensitive to those sizes: making one residue 7% smaller cut one cycle's a hundredfold, and giving fragments that differ only in H their own sizes, in place of one, moved some onsets by over 200 K, in several functionals alike. Growth counts as the film's where it's near its composition, the precursor doesn't go on depositing with its residues, and no one foreign solid stays favoured, with over one atom a nm² of its foreign elements on the face, through all the doses (in unlimited growth, the precursor's) of the last cycle, or of most of the last ones where they swing. One usually is after some dose, so a real film may be impure. Growth doesn't count as self-limited where a longer dose of the precursor, or of a co-reactant with Al or Zn, was found to raise the deposit steeply, to several layers. All four functionals put every checked deposition from a halide, a carbonyl or RuO4 too far uphill, by about half of its enthalpy's mean size, so a lack of growth, or etching, may be false even where they agree. This model missed our pass mark against published processes (70% of each outcome right, and temperatures within 50 K, better than guessing their median and 75% in order). So did an earlier version, whose cases guided its changes. It ran at its own doses, on flat faces, and is fitted to no case, but wasn't built blind to any. Growth counted, self-limited or not, at any temperature that the paper tried, unless one foreign solid stayed favoured. The figures are rev-vdW-DF2's. Its new cases are too few for a pass. Of 6 processes that grew the metal, it grew it in 3, but all of those are just old cases with one more dose. In 6 that grew an oxide or a nitride, it grew no metal, but nothing else either. For 7 precursors, its temperatures of decomposition were a mean 219 K from the published ones (42% of the absolute temperature; +162 K with its sign), or 120 K (23%; +40 K) if their carbon can become graphite, against 85 K for guessing their median. Many of the published ones are only upper bounds, and one is disputed. On the old cases, which are no test of the changes, it grew the metal in 19 of the 24 that did (RPBE in 4, and rev-vdW-DF2 in 2 if every adsorbate crowds every other), and wrongly in 3 of the 11 that didn't. It was off by 78 K (16%; +58 K) in 18 lowest reported temperatures of growth, against 47 K for guessing, and by 267 K (50%; +255 K) in 8 of decomposition, or 126 K (24%; +37 K) with graphite, against 86 K. Temperatures outside 50 to 650 °C count as those ends, and without graphite 9 of the 15 precursors didn't decompose below 650 °C. Most of the processes that grew the metal burn the ligands of Ru, Rh or Ir, and none confirms the model's growth from a chloride, or of a silicide or an aluminide. The model also missed our pass mark on published processes for Co, Cu, Ni, Pt, W and four nitrides, with no silicide or aluminide among them. They were listed beforehand, but the model was then changed after runs on closely related cycles, and a few weren't calculated. In rev-vdW-DF2 it grew the metal in 13 of 15 that did (7 if every adsorbate crowds every other, and 4 in RPBE), though two of those were only a Cu precursor's own decomposition. The count stayed at 13 until more of nitrogen's steps were added, which made it 14, but that came after these results had been seen, so the gain is no test. It grew the metal in just 2 of 12 more that had been set aside as poorer tests. It grew a conducting nitride in 2 of 10 that did, and only from 450 °C. Of 28 that gave an oxide, another nitride or nothing, it wrongly grew the conductor in 11 (4 with that crowding), and nothing in 14. With O₂ or O₃ as the only co-reactant, all 12 processes of Co, Cu, Ni and W really gave oxides, but it gave the metal in 7. It was off by a mean 122 K (23% of the absolute temperature; +89 K with its sign) in 11 lowest reported temperatures of growth, most of all on the nitrides, against 79 K for guessing their median. In 11 temperatures of decomposition, many only bounds and none on Cu or Ni, it was off by 264 K (51%; +264 K), or 135 K (26%; +84 K) with graphite, against 66 K. Those figures count as 650 °C the 2 that didn't grow below that, and the 7 that didn't decompose (1 with graphite)."], "members": [{"member": "Ti(C6H6)2", "note": "Any metal from the precursor by itself grows at this compound face's rates, though it would soon cover the face, so such growth may be false. The precursor's carbon has no sink in the model's main runs, so any that stays shuts the face, and limits the growth by assumption. A lack of deposition by the precursor alone, or a window's upper end, is therefore no sign that it's stable. In the other limit, if its carbon can also become graphite with no barrier, which may be too easy, the precursor alone still stops up to 650 °C in rev-vdW-DF2. Other residues, or fragments that don't reach bare C, can still shut the face, so that is no sign of stability either. In rev-vdW-DF2, optB88-vdW and RPBE the equations couldn't be integrated at some temperatures up to 400 °C, which count as giving no growth. In rev-vdW-DF2 at 300 to 375 °C a dose converts or removes nearly all of the main solid in the one layer within reach, so with a deeper reach it might go on.", "rev-vdW-DF2": 0.0, "r²SCAN+rVV10": 0.0, "optB88-vdW": 0.0, "RPBE": 0.0}, {"member": "Ti(CH3)2Cp2", "note": "The precursor's carbon has no sink in the model's main runs, so any that stays shuts the face, and limits the growth by assumption. A lack of deposition by the precursor alone, or a window's upper end, is therefore no sign that it's stable. In the other limit, if its carbon can also become graphite with no barrier, which may be too easy, the precursor alone still stops up to 650 °C in rev-vdW-DF2. Other residues, or fragments that don't reach bare C, can still shut the face, so that is no sign of stability either. In rev-vdW-DF2, optB88-vdW and RPBE the equations couldn't be integrated at some temperatures up to 400 °C, which count as giving no growth. In rev-vdW-DF2 at 300 to 350 °C a dose converts or removes nearly all of the main solid in the one layer within reach, so with a deeper reach it might go on.", "rev-vdW-DF2": 0.0, "r²SCAN+rVV10": 0.0, "optB88-vdW": 0.0, "RPBE": 0.0}, {"member": "Ti(CH3)Cl3", "note": "Any metal from the precursor by itself grows at this compound face's rates, though it would soon cover the face, so such growth may be false. The precursor's carbon has no sink in the model's main runs, so any that stays shuts the face, and limits the growth by assumption. A lack of deposition by the precursor alone, or a window's upper end, is therefore no sign that it's stable. In the other limit, if its carbon can also become graphite with no barrier, which may be too easy, the precursor alone first goes on depositing at 425 °C in rev-vdW-DF2. Only bare C atoms and chains become graphite, so any other fragments can jam the face, and delay that by over 100 K. TiCl3 leaves as fast as its vapour pressure in the model allows at 200 °C in r²SCAN+rVV10. That rate is an upper bound, and the pressure can be several powers of ten off, so any etching, onset or end of growth there is unsure. In rev-vdW-DF2 at 350 to 400 °C a dose converts or removes nearly all of the main solid in the one layer within reach, so with a deeper reach it might go on. Near or below the simulated amounts of C*, DFT's layers rebuild the face or react, so their saturation is unsure, and a real face may go on reacting.", "rev-vdW-DF2": 0.0, "r²SCAN+rVV10": 0.0, "optB88-vdW": 0.0, "RPBE": 0.0}, {"member": "Ti(CH3CH(CH3)O)4", "note": "The precursor's carbon has no sink in the model's main runs, so any that stays shuts the face, and limits the growth by assumption. A lack of deposition by the precursor alone, or a window's upper end, is therefore no sign that it's stable. In the other limit, if its carbon can also become graphite with no barrier, which may be too easy, the precursor alone still stops up to 650 °C in rev-vdW-DF2. Other residues, or fragments that don't reach bare C, can still shut the face, so that is no sign of stability either. In rev-vdW-DF2 the equations couldn't be integrated at some temperatures up to 400 °C, which count as giving no growth. In rev-vdW-DF2 at 300 to 350 °C a dose converts or removes nearly all of the main solid in the one layer within reach, so with a deeper reach it might go on.", "rev-vdW-DF2": 0.0, "r²SCAN+rVV10": 0.0, "optB88-vdW": 0.0, "RPBE": 0.0}, {"member": "Ti(N(CH3)2)2Cl2", "note": "Any metal from the precursor by itself grows at this compound face's rates, though it would soon cover the face, so such growth may be false. The precursor's carbon has no sink in the model's main runs, so any that stays shuts the face, and limits the growth by assumption. A lack of deposition by the precursor alone, or a window's upper end, is therefore no sign that it's stable. In the other limit, if its carbon can also become graphite with no barrier, which may be too easy, the precursor alone first goes on depositing at 300 °C in rev-vdW-DF2. Only bare C atoms and chains become graphite, so any other fragments can jam the face, and delay that by over 100 K. In rev-vdW-DF2 at 275 to 400 °C a dose converts or removes nearly all of the main solid in the one layer within reach, so with a deeper reach it might go on.", "rev-vdW-DF2": 0.0, "r²SCAN+rVV10": 0.0, "optB88-vdW": 0.0, "RPBE": 0.0}, {"member": "Ti(N(CH3)2)4", "note": "The precursor's carbon has no sink in the model's main runs, so any that stays shuts the face, and limits the growth by assumption. A lack of deposition by the precursor alone, or a window's upper end, is therefore no sign that it's stable. In the other limit, if its carbon can also become graphite with no barrier, which may be too easy, the precursor alone still stops up to 650 °C in rev-vdW-DF2. Other residues, or fragments that don't reach bare C, can still shut the face, so that is no sign of stability either. In rev-vdW-DF2 and optB88-vdW the equations couldn't be integrated at some temperatures up to 400 °C, which count as giving no growth. In rev-vdW-DF2 at 300 to 350 and 400 °C a dose converts or removes nearly all of the main solid in the one layer within reach, so with a deeper reach it might go on.", "rev-vdW-DF2": 0.0, "r²SCAN+rVV10": 0.0, "optB88-vdW": 0.0, "RPBE": 0.0}, {"member": "TiCl4", "note": "In rev-vdW-DF2 at 275 to 400 °C a dose converts or removes nearly all of the main solid in the one layer within reach, so with a deeper reach it might go on.", "rev-vdW-DF2": 0.0, "r²SCAN+rVV10": 0.0, "optB88-vdW": 0.0, "RPBE": 0.0}, {"member": "TiCpCl3", "note": "The precursor's carbon has no sink in the model's main runs, so any that stays shuts the face, and limits the growth by assumption. A lack of deposition by the precursor alone, or a window's upper end, is therefore no sign that it's stable. In the other limit, if its carbon can also become graphite with no barrier, which may be too easy, the precursor alone still stops up to 650 °C in rev-vdW-DF2. Other residues, or fragments that don't reach bare C, can still shut the face, so that is no sign of stability either. In rev-vdW-DF2 at 300 to 400 °C a dose converts or removes nearly all of the main solid in the one layer within reach, so with a deeper reach it might go on.", "rev-vdW-DF2": 0.0, "r²SCAN+rVV10": 0.0, "optB88-vdW": 0.0, "RPBE": 0.0}, {"member": "TiF4", "note": "TiF3 leaves as fast as its vapour pressure in the model allows at 375 to 475 °C in r²SCAN+rVV10; 325 to 350 °C in optB88-vdW. That rate is an upper bound, and the pressure can be several powers of ten off, so any etching, onset or end of growth there is unsure. In rev-vdW-DF2 at 300 to 400 °C a dose converts or removes nearly all of the main solid in the one layer within reach, so with a deeper reach it might go on.", "rev-vdW-DF2": 0.0, "r²SCAN+rVV10": 0.0, "optB88-vdW": 0.0, "RPBE": 0.0}, {"member": "TiI4", "note": "In RPBE the equations couldn't be integrated at some temperatures up to 400 °C, which count as giving no growth. In rev-vdW-DF2 at 275 to 400 °C a dose converts or removes nearly all of the main solid in the one layer within reach, so with a deeper reach it might go on.", "rev-vdW-DF2": 0.0, "r²SCAN+rVV10": 0.0, "optB88-vdW": 0.0, "RPBE": 0.0}], "agreement": {"margin": 25.0, "all methods but RPBE": {"on_each_member's_sign": {"agree": 0, "disagree": 0, "too_close_to_tell": 10}, "on_each_pair's_order": {"agree": 0, "disagree": 0, "too_close_to_tell": 45}}, "all methods": {"on_each_member's_sign": {"agree": 0, "disagree": 0, "too_close_to_tell": 10}, "on_each_pair's_order": {"agree": 0, "disagree": 0, "too_close_to_tell": 45}}, "r²SCAN+rVV10 against rev-vdW-DF2": {"on_each_member's_sign": {"agree": 0, "disagree": 0, "too_close_to_tell": 10}, "on_each_pair's_order": {"agree": 0, "disagree": 0, "too_close_to_tell": 45}, "mean_difference": 0.0, "mean_absolute_difference_as_percent_of_the_mean_size": null, "mean_absolute_difference_in_changes_between_members_as_percent_of_their_mean_size": null}, "optB88-vdW against rev-vdW-DF2": {"on_each_member's_sign": {"agree": 0, "disagree": 0, "too_close_to_tell": 10}, "on_each_pair's_order": {"agree": 0, "disagree": 0, "too_close_to_tell": 45}, "mean_difference": 0.0, "mean_absolute_difference_as_percent_of_the_mean_size": null, "mean_absolute_difference_in_changes_between_members_as_percent_of_their_mean_size": null}, "RPBE against rev-vdW-DF2": {"on_each_member's_sign": {"agree": 0, "disagree": 0, "too_close_to_tell": 10}, "on_each_pair's_order": {"agree": 0, "disagree": 0, "too_close_to_tell": 45}, "mean_difference": 0.0, "mean_absolute_difference_as_percent_of_the_mean_size": null, "mean_absolute_difference_in_changes_between_members_as_percent_of_their_mean_size": null}}}]}